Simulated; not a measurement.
{"series": "Ordered monolayers: R = undecyl; R–PO(OH)₂ → RPO₃H* + H*", "what_changes": "the face", "about": "These values are gathered from the members' own records, and the series may have further members that aren't given here. A pair of members is compared in the methods that have both. The methods disagree on it if two put it in opposite orders, each by more than any stated margin, and it's otherwise too close to tell if one is within that margin. Signs are counted likewise. A percentage is null where the mean size is within the margin. Agreement between methods doesn't show that they're right.", "quantities": [{"quantity": "the energy of the equation, per molecule, in eV", "members": [{"member": "bare AlN(10-10)", "note": "At 4.32 molecules per nm². Protons moved as it relaxed. In each cell the molecules have given 4 to the face, where by the equation they give 2. The values are of the relaxed structure. The molecules have pulled 1 Al a cell out of the face, so they may go on to etch it.", "rev-vdW-DF2": -6.42, "r²SCAN+rVV10": -6.83, "optB88-vdW": -7.0, "BEEF-vdW": -5.98}, {"member": "bare Cu₂O(111)", "note": "At 3.23 molecules per nm². One of the face's Cu has moved by 1.6 Å under the layer, and the values include that change of the face.", "rev-vdW-DF2": -2.93, "r²SCAN+rVV10": -3.09, "optB88-vdW": -3.41, "BEEF-vdW": -2.66}, {"member": "bare GaN(10-10)", "note": "At 4.06 molecules per nm². Protons moved as it relaxed. In each cell the molecules have given 3 to the face, where by the equation they give 2. The values are of the relaxed structure.", "rev-vdW-DF2": -5.1, "r²SCAN+rVV10": -5.45, "optB88-vdW": -5.64, "BEEF-vdW": -4.62}, {"member": "bare anatase TiO₂(101)", "note": "At 5.17 molecules per nm². Protons moved as it relaxed. In each cell the molecules have given 1 to the face, where by the equation they give 2. The values are of the relaxed structure.", "rev-vdW-DF2": -2.73, "r²SCAN+rVV10": -2.94, "optB88-vdW": -3.26, "BEEF-vdW": -1.93}, {"member": "bare monoclinic HfO₂(-111)", "note": "At 4.58 molecules per nm². A proton has passed between the cell's heads, which hold 0 and 2 acidic H, so the equation gives only their average form.", "rev-vdW-DF2": -3.43, "r²SCAN+rVV10": -3.74, "optB88-vdW": -3.93, "BEEF-vdW": -2.53}, {"member": "bare monoclinic HfO₂(001)", "note": "At 3.79 molecules per nm². One of the face's O has moved by 0.8 Å under the layer, and the values include that change of the face.", "rev-vdW-DF2": -4.19, "r²SCAN+rVV10": -4.57, "optB88-vdW": -4.72, "BEEF-vdW": -3.22}, {"member": "bare monoclinic WO₃(001)", "note": "At 3.69 molecules per nm². Protons moved as it relaxed. In each cell the molecules have given none to the face, where by the equation they give 2. The values are of the relaxed structure.", "rev-vdW-DF2": -2.73, "r²SCAN+rVV10": -2.89, "optB88-vdW": -3.25, "BEEF-vdW": -1.95}, {"member": "bare monoclinic ZrO₂(-111)", "note": "At 4.51 molecules per nm². A proton has passed between the cell's heads, which hold 0 and 2 acidic H, so the equation gives only their average form.", "rev-vdW-DF2": -3.31, "r²SCAN+rVV10": -3.62, "optB88-vdW": -3.82, "BEEF-vdW": -2.43}, {"member": "bare rutile SnO₂(110)", "note": "At 3.11 molecules per nm². A proton has passed between the cell's heads, which hold 0 and 2 acidic H, so the equation gives only their average form.", "rev-vdW-DF2": -4.08, "r²SCAN+rVV10": -4.53, "optB88-vdW": -4.57, "BEEF-vdW": -3.41}, {"member": "bare rutile TiO₂(110)", "note": "At 3.49 molecules per nm². Protons moved as it relaxed. In each cell the molecules have given 1 to the face, where by the equation they give 2. The values are of the relaxed structure.", "rev-vdW-DF2": -3.17, "r²SCAN+rVV10": -3.45, "optB88-vdW": -3.7, "BEEF-vdW": -2.4}, {"member": "bare wurtzite ZnO(10-10)", "note": "At 3.98 molecules per nm². A proton has passed between the cell's heads, which hold 0 and 2 acidic H, so the equation gives only their average form.", "rev-vdW-DF2": -3.68, "r²SCAN+rVV10": -3.98, "optB88-vdW": -4.2, "BEEF-vdW": -3.14}, {"member": "bare α-Al₂O₃(0001)", "note": "At 5.11 molecules per nm². Protons moved as it relaxed. In each cell the molecules have given 2 to the face, where by the equation they give 1. The values are of the relaxed structure. One of the face's Al has moved by 1.9 Å under the layer, and the values include that change of the face.", "rev-vdW-DF2": -4.2, "r²SCAN+rVV10": -4.55, "optB88-vdW": -4.77, "BEEF-vdW": -3.34}], "agreement": {"margin": 0.1, "r²SCAN+rVV10 against rev-vdW-DF2": {"on_each_member's_sign": {"agree": 12, "disagree": 0}, "on_each_pair's_order": {"agree": 62, "disagree": 0, "too_close_to_tell": 4}, "mean_difference": -0.306, "mean_absolute_difference_as_percent_of_the_mean_size": 8.0, "mean_absolute_difference_in_changes_between_members_as_percent_of_their_mean_size": 9.1}, "optB88-vdW against rev-vdW-DF2": {"on_each_member's_sign": {"agree": 12, "disagree": 0}, "on_each_pair's_order": {"agree": 64, "disagree": 0, "too_close_to_tell": 2}, "mean_difference": -0.525, "mean_absolute_difference_as_percent_of_the_mean_size": 13.7, "mean_absolute_difference_in_changes_between_members_as_percent_of_their_mean_size": 2.9}, "BEEF-vdW against rev-vdW-DF2": {"on_each_member's_sign": {"agree": 12, "disagree": 0}, "on_each_pair's_order": {"agree": 56, "disagree": 4, "too_close_to_tell": 6}, "mean_difference": 0.697, "mean_absolute_difference_as_percent_of_the_mean_size": 18.2, "mean_absolute_difference_in_changes_between_members_as_percent_of_their_mean_size": 21.2}}}, {"quantity": "the change of work function, in eV"}]}